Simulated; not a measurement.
{"film": "amorphous InGaZnO₄ of low density (5.53 g/cm³)", "defect": "one added O", "series": "Added O atoms in amorphous InGaZnO₄ of low density (5.53 g/cm³), from site to site", "method": "Plane-wave PAW DFT in our DFT code, at the one k-point (¼, ¼, ¼) and at the film's own fixed lattice. r²SCAN found the structures, with the middle of a smooth cutoff at 330 eV in the searches and then at 540 eV. HSE06, DD-PBE0 and HISS are single points at those structures, at 510 eV. DD-PBE0 has 1/ε∞ = 0.292 of exact exchange, by the film's calculated ε∞, and HISS is a double range-separated hybrid. An even number of electrons was relaxed without spin, and then tested for a lower magnetic state in r²SCAN, but in the hybrids only at a peroxide's saddles with a narrow gap. \"HSE06, relaxed\" is no single point, but has each structure converged again in HSE06. At each charge DFT relaxed starting structures about the site. Where a first round of those gave a form of the wanted sort, with an even number of electrons, a learned potential proposed more. The lowest form of that sort was taken, which needn't be the lowest in the cell. Where hops were searched, it then settled, step by step, into any lower minimum that it reaches with its charge kept, either over less than 0.2 eV or, if that minimum is no hop away, by a way no higher than its lowest hop. The film wasn't annealed about it. At −2 the added O is an oxide ion like the rest, and is taken to be the one that is left over when all O are matched to the perfect film's sites by the least movement. At 0 two O are bonded, as a peroxide. The first starts lay within about 3.5 Å of the chosen O, and were followed wherever they relaxed to. The charge −1, which has one hole within 4.2 Å of the added O, was searched from their forms. A single hole counts as trapped if two atoms have at least 0.45 of its spin in r²SCAN, by Hirshfeld's moments. r²SCAN tends to spread a hole, and to distort the film too little about it. It may find none where a hybrid would, and the hybrids' single points may bind one too weakly. That, or a missed form, would make the correlation energy U too low. So a hole was also relaxed in HSE06 directly, with the metals pushed back from one O near the defect, and the spin set there. It began from r²SCAN's lowest minimum, or from the form with no hole, and r²SCAN's starts may include its result. In \"HSE06, relaxed\", levels and comparisons between sites take the lower of the two forms, unless that hole went over 4.2 Å away. Where it's over 0.1 eV the lower, those comparisons leave out the other methods' values that involve this charge, as a film's means always do. They leave out those values in every method where HSE06's hole didn't stay at the defect, and r²SCAN's lies over 0.2 eV above one that spread or went elsewhere. A hop moves the defect by over 1.5 Å, or changes which anions are bonded to each other. It keeps its charge all the way, and in r²SCAN has a barrier back of at least 0.15 eV. Ways on which the charge leaves for a band weren't aimed at, and don't count. An oxide ion often moves by pushing on the next, so any O within 3 Å of it may make that move. But where the spare's own place moves no more than 1.5 Å, it's called a rearrangement, and isn't ranked among the ion's hops. A peroxide's paths were searched without spin, so a lower one on which its two holes part would be missed. A hop's barrier is r²SCAN's highest saddle over the start, with no zero-point energy or correction for images. Where it has several, those within 0.1 eV of that one were tested too, and some lower ones, as where its prefactor is large. So was every saddle at which a peroxide's bond is over 1.6 Å long, or shared with a third O, as the hybrids raise those. Its rate adds the waiting time over any of them that lengthens the wait by a quarter or more in some method. An untested one may still be the slowest. A rate is along that one way, and counts no time in any minimum but the start. A hop's end may fall further. A single hop may be undone, so these aren't the activation energies of diffusion. Climbing-image nudged elastic bands (NEBs) ran towards the likeliest neighbouring minima. A saddle was sought at each hump, and any that converged was relaxed down both sides, until saddles, or NEBs with no hump, joined the two ends, or a few rounds had run. The lowest hops found are given, with each sort of end in turn. Rates are from harmonic transition-state theory with quantum modes and no thermal expansion, times Skodje and Truhlar's tunnelling factor for a parabolic barrier. A prefactor is one saddle's rate divided by exp(−barrier/kT), so it includes the zero-point energy, which the barrier leaves out. Every method's rate has r²SCAN's prefactor, in which any other mode within 15 cm⁻¹ of zero counts as 15. The modes are the whole cell's, at the lower cutoff. Structures and charges are r²SCAN's. A way that was still unjoined after a few rounds of NEBs was dropped, unless those put it under every joined hop, in which case more were run. In, Ga and Zn count as bonded to O, F or N within 2.65, 2.35 and 2.5 Å, and to Cl within 0.35 more. Two anions are bonded within 2.1 Å, or 2.3 with Cl. A metal's count of O leaves out an added O₂. Its bond to O is broken or made if it passes that length by 0.15 Å on both sides.", "film's_making": "The film is modelled by 8 cubic, periodic and stoichiometric cells of 168 atoms, with no surface and no hydrogen of their own. A learned potential cooled each from a melt, at 10 K/ps from 1,900 to 700 K, in a swollen box that it then released, which left it less dense, with wider voids. r²SCAN relaxed the cells to zero pressure, though a cube keeps a shear stress of about 1 GPa, and aged them: it put a vacancy (neutral, and +2) or a proton at each O, or a hydride beside each metal atom, relaxed, undid that and relaxed again, and kept any form that was over 0.04 eV lower with no O–O or metal–metal bond. A wider search can still find lower ones. A sputtered or ALD film isn't made so, and its structure may differ.", "known_errors": "At 14 sites of seven such defects in two compositions, r²SCAN's search was repeated with about twice the starts and paths. Two, of F and Cl in an O's place, found lower starts and hadn't ended. Of the others' 14 lowest barriers, eight stayed within 0.05 eV, and six fell, by 3 to 23%, so a lower hop is often missed. Converged again in cells four times as large, in r²SCAN at the lower cutoff, 13 barriers moved by 0.06 eV (root mean square; 4% of their mean), and one of them by about 20%. Another, which moves 26 atoms, didn't converge there. At the same structures, 94 r²SCAN barriers, none of them O₂'s, differed in VASP by 0.05 eV (root mean square; 4% of their mean), and the oxide ion's by 9%. Against the RPA at the same structures, 131 barriers of F, Cl, N₂ and the oxide ion differed by 8% in r²SCAN, 4% in HSE06, 5% in DD-PBE0 and 14% in HISS (root mean squares, over their mean of 1.3 eV). But 31 of a peroxide were on average 5% under the RPA's in r²SCAN, and 28% over it in HSE06, 33% in DD-PBE0 and 55% in HISS. These defects' prefactors weren't tested, and nor was the harmonic approximation.", "lab_check": "We know of no measured barrier or rate that is surely this defect's, so these values are unchecked.", "cell": {"atoms": "In24 Ga24 Zn24 O96", "side_Å": 13.19, "film's_density_g/cm³": 5.53}, "site": "cell 8, site 85, an O that was chosen at random, apart from its cell's others", "charges": [{"charge": "−2", "start": {"it_is": "an oxide ion", "its_anions": [{"atom": "O", "its_metals_(and_how_many_O_each_has)": "Zn at 2.05 Å (4 O), In at 2.13 Å (5 O), In at 2.22 Å (5 O), In at 2.38 Å (5 O)", "Bader_charge_e": -1.3}]}, "other_charges'_lowest_forms,_with_electrons_at_the_conduction_edge": {"0": {"away_Å": 5.3, "over_this_start,_with_that_move_but_no_barrier_eV": {"r²SCAN": 2.33, "HSE06": 2.89, "DD-PBE0": 3.89, "HISS": 4.02, "HSE06, relaxed": 2.93}}, "−1": {"away_Å": 0.1, "over_this_start,_with_that_move_but_no_barrier_eV": {"r²SCAN": 1.16, "HSE06": 1.84, "DD-PBE0": 2.38, "HISS": 2.41, "HSE06, relaxed": 1.58}}}, "search": "22 relaxations at neighbouring places, 23 NEBs and 22 saddles, some of which may be the same", "hops": [{"hop": "the spare oxide ion moves on", "the_spare's_place_moves,_whichever_O_takes_it,_by_Å": 4.49, "saddles_on_the_way": 2, "film's_change": {"furthest_move": "O by 2.39 Å", "move_over_0.5_Å": "4 O, 2 Zn and 2 In", "bonds_broken": "4 In–O and 2 Zn–O", "bonds_made": "4 In–O and 3 Zn–O"}, "saddle": {"its_unstable_mode_moves_most": "O", "moving_O's_metals": "In at 2.03 Å (5 O), In at 2.07 Å (4 O), Zn at 2.21 Å (5 O)", "atoms_within_3.5_Å_of_the_moving_O_xyz": "O 0.00 0.00 0.00; In -0.25 -0.82 -1.83; In 1.72 0.70 0.92; Zn -1.05 -0.10 1.95; O 0.94 -0.42 2.46; O 0.74 2.50 1.19; O -0.98 -2.56 -0.91; In 0.11 -2.83 0.92; O -1.44 -1.96 1.92; O -2.22 0.00 -2.18; O 0.22 0.82 -3.15; In -2.83 1.60 -0.56; O 1.74 -2.77 -0.45; O -3.10 0.66 1.25", "imaginary_wavenumber_cm⁻¹": 61}, "end": {"it_is": "an oxide ion", "its_anions": [{"atom": "O", "its_metals_(and_how_many_O_each_has)": "In at 2.10 Å (5 O), In at 2.17 Å (6 O), Zn at 2.24 Å (5 O), In at 2.27 Å (5 O)", "Bader_charge_e": -1.3}]}, "end_over_the_start_eV": {"r²SCAN": -0.07, "HSE06": -0.05, "DD-PBE0": -0.03, "HISS": 0.07, "HSE06, relaxed": -0.05}, "barrier_eV": {"r²SCAN": 1.03, "HSE06": 1.05, "DD-PBE0": 1.07, "HISS": 1.16, "HSE06, relaxed": 1.04}, "barrier's_range_across_methods": {"eV": 0.14, "percent_of_their_mean": 13}, "zero-point_change_eV": -0.02, "rates": {"100 °C": {"prefactor_THz": 9.5, "log10_of_the_rate_per_second": {"r²SCAN": -0.9, "HSE06": -1.2, "DD-PBE0": -1.4, "HISS": -2.7, "HSE06, relaxed": -1.1}, "range_in_decades": 1.8}, "250 °C": {"prefactor_THz": 9.1, "log10_of_the_rate_per_second": {"r²SCAN": 3.1, "HSE06": 2.9, "DD-PBE0": 2.7, "HISS": 1.7, "HSE06, relaxed": 2.9}, "range_in_decades": 1.3}, "400 °C": {"prefactor_THz": 9.0, "log10_of_the_rate_per_second": {"r²SCAN": 5.3, "HSE06": 5.1, "DD-PBE0": 5.0, "HISS": 4.2, "HSE06, relaxed": 5.2}, "range_in_decades": 1.0}}}, {"hop": "the spare oxide ion moves on", "the_spare's_place_moves,_whichever_O_takes_it,_by_Å": 2.51, "saddles_on_the_way": 3, "film's_change": {"furthest_move": "O by 2.51 Å", "move_over_0.5_Å": "10 O, 5 Zn and 2 In", "bonds_broken": "3 In–O and 7 Zn–O", "bonds_made": "6 In–O and 6 Zn–O"}, "saddle": {"its_unstable_mode_moves_most": "Zn", "moving_O's_metals": "Zn at 1.93 Å (5 O), In at 2.04 Å (6 O), In at 2.09 Å (5 O)", "atoms_within_3.5_Å_of_the_moving_O_xyz": "O 0.00 0.00 0.00; Zn 1.75 0.75 0.32; In 0.16 -1.05 -1.74; In -1.20 1.71 0.06; O -0.01 1.75 1.78; In -0.87 -0.14 2.53; O 2.34 -0.50 -1.24; O -2.44 0.32 1.13; O -2.19 -1.25 -1.67; O 0.88 -2.82 -0.74; O -0.26 0.72 -2.98; Ga -3.23 -0.69 -0.15; O 2.35 2.11 -1.14; O -1.16 -2.27 2.32; O 2.89 0.54 1.81", "imaginary_wavenumber_cm⁻¹": 37}, "end": {"it_is": "an oxide ion", "its_anions": [{"atom": "O", "its_metals_(and_how_many_O_each_has)": "Zn at 1.91 Å (4 O), In at 2.04 Å (5 O), In at 2.08 Å (6 O), Zn at 2.11 Å (5 O)", "Bader_charge_e": -1.29}]}, "end_over_the_start_eV": {"r²SCAN": 1.04, "HSE06": 1.24, "DD-PBE0": 1.32, "HISS": 1.48, "HSE06, relaxed": 1.26}, "barrier_eV": {"r²SCAN": 1.2, "HSE06": 1.41, "DD-PBE0": 1.49, "HISS": 1.66, "HSE06, relaxed": 1.42}, "barrier's_range_across_methods": {"eV": 0.46, "percent_of_their_mean": 32}, "zero-point_change_eV": -0.08, "other_saddles_that_slow_it": [{"over_r²SCAN's_highest_eV": {"r²SCAN": -0.05, "HSE06": -0.08, "DD-PBE0": -0.09, "HISS": -0.13}, "imaginary_wavenumber_cm⁻¹": 67, "zero-point_change_eV": -0.08, "prefactor_THz": {"100 °C": 15.0, "250 °C": 11.0, "400 °C": 9.1}}], "rates": {"100 °C": {"prefactor_THz": 10.0, "log10_of_the_rate_per_second": {"r²SCAN": -3.3, "HSE06": -6.1, "DD-PBE0": -7.1, "HISS": -9.4, "HSE06, relaxed": -6.2}, "range_in_decades": 6.1}, "250 °C": {"prefactor_THz": 7.1, "log10_of_the_rate_per_second": {"r²SCAN": 1.2, "HSE06": -0.8, "DD-PBE0": -1.5, "HISS": -3.2, "HSE06, relaxed": -0.9}, "range_in_decades": 4.3}, "400 °C": {"prefactor_THz": 6.1, "log10_of_the_rate_per_second": {"r²SCAN": 3.7, "HSE06": 2.2, "DD-PBE0": 1.6, "HISS": 0.3, "HSE06, relaxed": 2.1}, "range_in_decades": 3.3}}, "notes": ["Its rates count the other saddle given too, while the barrier and the prefactor beside them are those of r²SCAN's highest alone. A height over it is from single points at both saddles, as the search left them, with spin tested only at a narrow gap. Relaxed HSE06 takes HSE06's.", "Much of the cell rearranges on the way, so its barrier and prefactor may depend strongly on the cell's size."]}], "barriers_of_the_other_hops_that_were_found,_in_r²SCAN_at_the_lower_cutoff_eV": [1.59, 1.71, 1.94]}, {"charge": "0", "start": {"it_is": "a peroxide ion", "bonds": ["O–O at 1.491 Å"], "its_anions": [{"atom": "O", "its_metals_(and_how_many_O_each_has)": "Zn at 2.04 Å (5 O), In at 2.26 Å (6 O), In at 2.64 Å (7 O)", "Bader_charge_e": -0.73}, {"atom": "O", "its_metals_(and_how_many_O_each_has)": "In at 2.15 Å (6 O), In at 2.18 Å (6 O)", "Bader_charge_e": -0.72}]}, "other_charges'_lowest_forms,_with_electrons_at_the_conduction_edge": {"−1": {"away_Å": 5.2, "over_this_start,_with_that_move_but_no_barrier_eV": {"r²SCAN": -1.17, "HSE06": -1.05, "DD-PBE0": -1.51, "HISS": -1.61, "HSE06, relaxed": -1.35}}, "−2": {"away_Å": 5.3, "over_this_start,_with_that_move_but_no_barrier_eV": {"r²SCAN": -2.33, "HSE06": -2.89, "DD-PBE0": -3.89, "HISS": -4.02, "HSE06, relaxed": -2.93}}}, "search": "36 relaxations at neighbouring places, 14 NEBs and 15 saddles, some of which may be the same", "hops": [{"hop": "the O–O bond passes to another pair of O", "saddles_on_the_way": 1, "film's_change": {"furthest_move": "O by 2.36 Å", "move_over_0.5_Å": "4 O and 2 Zn", "bonds_broken": "3 In–O and 1 Zn–O", "bonds_made": "2 In–O and 2 Zn–O"}, "saddle": {"its_unstable_mode_moves_most": "O", "bonds": ["O–O at 1.857 Å", "O–O at 1.940 Å"], "its_anions": [{"atom": "O", "its_metals_(and_how_many_O_each_has)": "In at 2.09 Å (5 O), In at 2.15 Å (6 O), In at 2.36 Å (6 O)", "Bader_charge_e": -1.03}, {"atom": "O", "its_metals_(and_how_many_O_each_has)": "In at 2.14 Å (6 O), In at 2.17 Å (6 O)", "Bader_charge_e": -0.69}, {"atom": "O", "its_metals_(and_how_many_O_each_has)": "Zn at 1.99 Å (4 O), In at 2.09 Å (6 O), In at 2.22 Å (6 O)", "Bader_charge_e": -1.04}], "moving_O's_metals": "In at 2.14 Å (6 O), In at 2.17 Å (6 O)", "atoms_within_3.5_Å_of_the_moving_O_xyz": "O 0.00 0.00 0.00; O 1.44 -1.11 0.38; O -1.66 0.82 -0.58; In -0.93 -0.98 -1.66; In 0.52 0.23 2.10; Zn -0.41 1.96 -1.62; O -1.26 -2.71 -0.45; O -0.33 -1.78 2.51; O -1.54 0.63 2.64; In 0.48 -2.99 0.75; O 1.11 2.19 1.94; O 0.99 -1.61 -2.51; In 2.70 -0.96 -1.28; O -0.45 0.65 -3.08; In -2.87 1.42 1.01; O 0.89 3.20 -1.03", "imaginary_wavenumber_cm⁻¹": 297}, "end": {"it_is": "a peroxide ion", "bonds": ["O–O at 1.482 Å"], "its_anions": [{"atom": "O", "its_metals_(and_how_many_O_each_has)": "In at 2.11 Å (5 O), In at 2.13 Å (6 O), Ga at 2.35 Å (5 O)", "Bader_charge_e": -0.77}, {"atom": "O", "its_metals_(and_how_many_O_each_has)": "In at 2.17 Å (5 O), In at 2.26 Å (6 O)", "Bader_charge_e": -0.68}]}, "end_over_the_start_eV": {"r²SCAN": 0.68, "HSE06": 0.66, "DD-PBE0": 0.67, "HISS": 0.66, "HSE06, relaxed": 0.66}, "barrier_eV": {"r²SCAN": 1.15, "HSE06": 1.49, "DD-PBE0": 1.59, "HISS": 1.81, "HSE06, relaxed": 1.49}, "barrier's_range_across_methods": {"eV": 0.66, "percent_of_their_mean": 44}, "zero-point_change_eV": -0.04, "rates": {"100 °C": {"prefactor_THz": 38.0, "log10_of_the_rate_per_second": {"r²SCAN": -1.9, "HSE06": -6.5, "DD-PBE0": -7.9, "HISS": -10.8, "HSE06, relaxed": -6.6}, "range_in_decades": 8.9}, "250 °C": {"prefactor_THz": 33.0, "log10_of_the_rate_per_second": {"r²SCAN": 2.5, "HSE06": -0.8, "DD-PBE0": -1.8, "HISS": -3.9, "HSE06, relaxed": -0.8}, "range_in_decades": 6.4}, "400 °C": {"prefactor_THz": 31.0, "log10_of_the_rate_per_second": {"r²SCAN": 4.9, "HSE06": 2.4, "DD-PBE0": 1.6, "HISS": 0.0, "HSE06, relaxed": 2.3}, "range_in_decades": 4.9}}}], "barriers_of_the_other_hops_that_were_found,_in_r²SCAN_at_the_lower_cutoff_eV": [1.24, 1.35, 1.37, 1.48, 1.5, 1.57], "notes": ["In r²SCAN, HSE06, DD-PBE0, HISS and relaxed HSE06, another charge's lowest form lies under the top of every hop that was found, so it may sooner change its charge in a film that has free electrons. Doing so in place may take more."]}], "note_on_the_runs": "A run of rough relaxations has up to four, with the time of all and the steps of the longest.", "run_times": ["rough r²SCAN relaxations of a search, in our DFT code, 15 runs (169 atoms): 446 to 2,580 s each on 4 vCPUs (AMD EPYC, Intel Xeon).", "rough r²SCAN bands, with their saddles and descents, in our DFT code, 37 runs (169 atoms): 235 to 7,243 s each on 4 vCPUs (AMD EPYC, AMD EPYC 9755, Intel Xeon).", "r²SCAN saddle search and single point, in our DFT code, 3 runs (169 atoms): 350 to 519 s each on 8 vCPUs (AMD EPYC, AMD EPYC 9755).", "single points in HSE06, DD-PBE0, HISS, with the search for lower states, in our DFT code, 6 runs (169 atoms): 41 to 66 s each on one H100.", "HSE06 saddle search and single point, in our DFT code, 3 runs (169 atoms): 33 to 43 s each on one H100.", "r²SCAN relaxation and single point, in our DFT code, 3 runs (169 atoms): 222 to 345 s each on 8 vCPUs (AMD EPYC, AMD EPYC 9755).", "HSE06 relaxation and single point, in our DFT code, 3 runs (169 atoms): 27 to 35 s each on one H100.", "the whole cell's rough r²SCAN force constants, by finite differences, in our DFT code, 6 runs (169 atoms): 190 to 240 s each on one H100.", "single points in r²SCAN, HSE06, DD-PBE0, HISS, with the search for lower states, in our DFT code, 2 runs (169 atoms): 54 to 67 s each on one H100."]}